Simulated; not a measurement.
{"series": "Core-level shifts of Y in α-Al₂O₃", "what_changes": "its site, its partner and the charge", "about": "These values are gathered from the members' own records, and the series may have further members that aren't given here. A pair of members is compared in the methods that have both. The methods disagree on it if two put it in opposite orders, each by more than any stated margin, and it's otherwise too close to tell if one is within that margin. Signs are counted likewise. A percentage is null where the mean size is within the margin. Agreement between methods doesn't show that they're right.", "quantities": [{"quantity": "its Y 3d shift, against the line of Y_Al(0) in the same crystal, in eV", "methods_and_checks": ["Each is a ΔSCF shift in VASP, with a whole core hole, on r²SCAN's structure in a cell of 190 sites, and is positive for a higher binding energy. A small v is a vacancy. This method missed its lab check: r²SCAN's shifts of hosts' atoms were a mean 56% off those measured for the same bonds at surfaces, at interfaces and in films, mostly too large at charged defects and too small at neutral ones, and its shifts of guests were 89% off. That of Si–H in silicon had the wrong sign, and no metal's line was checked."], "members": [{"member": "C_Al–Y_Al(+1)", "note": "The Y has 6 O at 1.99 to 2.38 Å and 1 C at 3.12 Å.", "r²SCAN": 0.29, "HSE06": 0.29, "PBEsol": 0.29}, {"member": "C_Al–Y_Al(-1)", "note": "The Y has 7 O at 1.97 to 2.88 Å.", "r²SCAN": -0.57, "HSE06": -0.55, "PBEsol": -0.55}, {"member": "Ca_Al–Y_Al(-1)", "note": "The Y has 9 O at 2.04 to 3.07 Å. A list of an atom's neighbours stops at twelve or fourteen, and may skip mere contacts, so more atoms can lie within its range of lengths.", "r²SCAN": -0.46, "HSE06": -0.46, "PBEsol": -0.45}, {"member": "Cl_O–Y_Al(+1)", "note": "The Y has 9 O at 2.02 to 3.00 Å and 1 Cl at 2.54 Å.", "r²SCAN": 0.63, "HSE06": 0.65, "PBEsol": 0.58}, {"member": "F_O–Y_Al(+1)", "note": "The Y has 8 O at 2.03 to 3.06 Å and 1 F at 2.39 Å.", "r²SCAN": 0.72, "HSE06": 0.73, "PBEsol": 0.69}, {"member": "F_O–Y_Al(-1)", "note": "The Y has 6 O at 2.11 to 3.01 Å and 1 F at 2.14 Å.", "r²SCAN": -1.25, "HSE06": -1.26, "PBEsol": -1.13}, {"member": "Ga_Al–Y_Al(-2)", "note": "The Y has 6 O at 2.15 to 2.21 Å and 1 Ga at 2.60 Å. With the hole the far atoms feel only part of the charge that they do of a hole in the perfect crystal (74% in PBEsol). So some charge may have fallen towards that hole, or another final state may lie close by, and this shift is less sure.", "r²SCAN": -2.79, "HSE06": -2.86, "PBEsol": -2.57}, {"member": "Ga_Al–Y_Al(0)", "note": "The Y has 6 O at 2.07 to 2.28 Å.", "r²SCAN": -0.01, "HSE06": -0.01, "PBEsol": -0.01}, {"member": "Ge_Al–Y_Al(+1)", "note": "The Y has 9 O at 2.05 to 2.99 Å.", "r²SCAN": 0.54, "HSE06": 0.55, "PBEsol": 0.52}, {"member": "Ge_Al–Y_Al(-1)", "note": "The Y has 9 O at 2.05 to 3.07 Å.", "r²SCAN": -0.42, "HSE06": -0.4, "PBEsol": -0.43}, {"member": "Hf_Al–Y_Al(+1)", "note": "The Y has 9 O at 2.05 to 2.96 Å.", "r²SCAN": 0.54, "HSE06": 0.55, "PBEsol": 0.51}, {"member": "Hf_Al–Y_Al(-1)", "note": "The Y has 6 O at 2.08 to 2.36 Å.", "r²SCAN": -1.83, "HSE06": -1.85, "PBEsol": -1.72}, {"member": "La_Al–Y_Al(0)", "note": "The Y has 10 O at 2.04 to 3.06 Å.", "r²SCAN": 0.09, "HSE06": 0.1, "PBEsol": 0.07}, {"member": "Mg_Al–Y_Al(-1)", "note": "The Y has 6 O at 2.04 to 2.31 Å.", "r²SCAN": -0.53, "HSE06": -0.53, "PBEsol": -0.51}, {"member": "N_O–Y_Al(+1)", "note": "The Y has 9 O at 2.08 to 3.07 Å and 1 N at 2.19 Å.", "r²SCAN": 0.86, "HSE06": 0.89, "PBEsol": 0.8}, {"member": "Si_Al–Y_Al(+1)", "note": "The Y has 9 O at 2.05 to 2.99 Å. A list of an atom's neighbours stops at twelve or fourteen, and may skip mere contacts, so more atoms can lie within its range of lengths.", "r²SCAN": 0.51, "HSE06": 0.52, "PBEsol": 0.49}, {"member": "Si_Al–Y_Al(-1)", "note": "The Y has 6 O at 2.15 to 2.22 Å and 1 Si at 2.61 Å.", "r²SCAN": -2.3, "HSE06": -2.31, "PBEsol": -2.13}, {"member": "Y_Al–H_i(+1)", "note": "The Y has 7 O at 2.04 to 3.06 Å.", "r²SCAN": 0.66, "HSE06": 0.66, "PBEsol": 0.64}, {"member": "Y_Al–H_i(-1)", "note": "The Y has 1 H at 1.83 Å and 6 O at 2.10 to 2.27 Å.", "r²SCAN": -1.55, "HSE06": -1.58, "PBEsol": -1.51}, {"member": "Y_Al–O_i(0)", "note": "The Y has 7 O at 2.08 to 2.36 Å.", "r²SCAN": -0.15, "HSE06": -0.14, "PBEsol": -0.15}, {"member": "Y_Al–Y_Al(0), its first Y", "note": "The Y has 7 O at 2.06 to 3.04 Å.", "r²SCAN": -0.03, "HSE06": -0.03, "PBEsol": -0.03}, {"member": "Y_Al–Y_Al(0), its second Y", "note": "The Y has 9 O at 2.05 to 3.06 Å.", "r²SCAN": 0.04, "HSE06": 0.05, "PBEsol": 0.04}, {"member": "Y_Al–Zn_Al(-1)", "note": "The Y has 6 O at 2.04 to 2.33 Å.", "r²SCAN": -0.53, "HSE06": -0.53, "PBEsol": -0.52}, {"member": "Y_Al–Zr_Al(+1)", "note": "The Y has 9 O at 2.05 to 2.99 Å.", "r²SCAN": 0.5, "HSE06": 0.51, "PBEsol": 0.48}, {"member": "Y_Al–v_Al(-3)", "note": "The Y has 7 O at 1.98 to 2.84 Å.", "r²SCAN": -1.25, "HSE06": -1.25, "PBEsol": -1.22}, {"member": "Y_Al–v_O(+2)", "note": "The Y has 8 O at 2.08 to 3.03 Å.", "r²SCAN": 2.14, "HSE06": 2.21, "PBEsol": 2.02}, {"member": "Y_Al–v_O(0)", "note": "The Y has 9 O at 2.08 to 3.04 Å.", "r²SCAN": -0.22, "HSE06": -0.22, "PBEsol": -0.17}], "agreement": {"margin": 0.1, "all methods": {"on_each_member's_sign": {"agree": 23, "disagree": 0, "too_close_to_tell": 4}, "on_each_pair's_order": {"agree": 321, "disagree": 0, "too_close_to_tell": 30}}, "HSE06 against r²SCAN": {"on_each_member's_sign": {"agree": 23, "disagree": 0, "too_close_to_tell": 4}, "on_each_pair's_order": {"agree": 326, "disagree": 0, "too_close_to_tell": 25}, "mean_difference": 0.0037, "mean_absolute_difference_as_percent_of_the_mean_size": 1.8, "mean_absolute_difference_in_changes_between_members_as_percent_of_their_mean_size": 1.9}, "PBEsol against r²SCAN": {"on_each_member's_sign": {"agree": 23, "disagree": 0, "too_close_to_tell": 4}, "on_each_pair's_order": {"agree": 321, "disagree": 0, "too_close_to_tell": 30}, "mean_difference": 0.0148, "mean_absolute_difference_as_percent_of_the_mean_size": 5.6, "mean_absolute_difference_in_changes_between_members_as_percent_of_their_mean_size": 6.1}}}]}